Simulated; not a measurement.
{"subject": "Diffusion of Ru's own atoms along the (11-22)[1-100] symmetric tilt boundary of Ru (hcp)", "series": ["Solutes and the host's own atoms diffusing along the (11-22)[1-100] symmetric tilt boundary of Ru (hcp), in which the moving element changes", "Diffusion of the host's own atoms along grain boundaries of Ru (hcp), in which the boundary changes", "Diffusion of the host's own atoms along the (11-22)[1-100] symmetric tilt boundary of metals, in which the host changes"], "method": "Plane-wave PAW r²SCAN, at a cutoff of 450 eV, with no spin–orbit coupling, zero-point energy, tunnelling or entropy. The periodic cell has 176 sites and one defect, 10.1 Å from its images. Its size is fixed, as are the atoms at its second boundary, 12.7 Å away. The perfect crystal's cell has 96 sites, and meshes that are about as dense. A learned potential proposed the defect's forms and the hops between them, some of several atoms at once, within about 4.5 Å of the boundary. An optimiser of ours then relaxed on r²SCAN's forces the forms that might be lowest, and the forms and saddles of the lowest routes, aiming at 0.03 eV/Å, on 4 k-points and with a Gaussian smearing of 0.25 eV. Those runs had no spin. Each relaxed hop was traced from end to end, in steps that move no atom by more than about 1 Å, so a short one may have no points but its ends and its top. No frequencies were calculated. Each energy is a single point on 25 k-points, with a search for lower electronic states, extrapolated from a smearing of 0.15 eV. There the program solves a few k-points and interpolates to the rest, and the search's trials take a coarser mesh. The other methods are such single points on r²SCAN's deciding structures, on 25 k-points, scaled to their own volume of Ru: PBEsol (360 eV, lengths × 0.9954) and RPBE (360 eV, lengths × 1.0116). Lengths, charges and moments are r²SCAN's. A route is a chain of hops that carries the defect on without end, at least partly along the named direction, and its migration barrier is its highest point over that defect's lowest form. An activation energy adds the cost of forming that defect, with the host's atoms taken from or given to the perfect crystal.", "known_errors": "In random cases without a gap, a second search, twice as hard and on another potential, changed the easiest direction's value by 0.03 eV on average (2% of the mean value), and by over 0.1 eV in 4 of 32, and the other direction's by 0.02 eV on average (1% of the mean value), and by over 0.1 eV in 3 of 32. In tests, mostly of metals' grain boundaries, a new search in a cell of about twice the area changed the easiest direction's value by 0.15 eV on average (8% of the mean value), and by over 0.1 eV in 7 of 12, and the other direction's by 0.13 eV on average (6% of the mean value), and by over 0.1 eV in 3 of 11. One ordered boundary or interface at 0 K isn't a real one, which is more disordered and has many routes.", "lab_check": "This sort missed its lab check, of activation energies in metals. Differences between guests in one metal were off by 0.41 eV, or 148% of their measured size. Differences between metals' self-diffusion were off by 0.50 eV, or 54% of their measured size. Most guests' measurements are of the triple product, which includes segregation, and were compared with the route's top over the guest in the perfect crystal. The median of three of our higher-energy boundaries stood for a polycrystal. Each was taken in its easiest direction, though a real polycrystal needs the harder ones too.", "clean_boundary": {"method": "r²SCAN", "crystal": "hcp", "disorientation_deg": 64.8, "energy_J_m2": 0.768, "excess_volume_A": 0.13, "work_of_separation_J_m2": 6.07, "roomiest_hole_radius_A": 2.03, "roomiest_hole_radius_in_the_bulk_A": 1.89, "repeat_in_coincidence_cells": 1, "found_by": "A search of 2,347 trials on interatomic potentials, ranked by the learned PET-MAD, varied the grains' slide, the boundary's number of atoms and its repeat, at the crystal's composition. r²SCAN relaxed the lowest candidates, and this is the lowest of those that ended soundly, or the simplest that ties with it."}, "in_the_perfect_crystal": [{"defect": "the Ru vacancy", "searched": {"PET-MAD": {"starts": 5, "forms": 1, "paths": 2}, "r²SCAN": {"forms": 1, "paths": 1}}, "forms": [{"form": "A", "emptiest_Ru_site_before_it_was_emptied": {"neighbours_A": {"Ru": [2.64, 2.64, 2.64, 2.64, 2.64, 2.64, 2.7, 2.7, 2.7, 2.7, 2.7, 2.7]}, "next_atom_beyond_those_A": 3.78, "Voronoi_volume_A3": 13.5}, "nearest_atom_to_that_site_now_A": 2.61, "over_the_lowest_form_eV": {"r²SCAN": 0.0}}], "formation_energy_eV": {"r²SCAN": 2.89, "PBEsol": 3.11, "RPBE": 2.72}, "main_hops": [{"hop": 1, "between_forms": ["A", "A"], "atoms_that_move_A": [["Ru", 2.68]], "Ru_at_the_top": {"neighbours_A": {"Ru": [2.39, 2.44, 2.44, 2.55, 2.8, 2.81, 2.81, 2.81]}, "next_atom_beyond_those_A": 3.48, "Voronoi_volume_A3": 16.7, "Bader_charge_e": 0.09}, "top_over_its_two_ends_eV": {"r²SCAN": [2.38, 2.38]}, "top_over_the_lowest_form_eV": {"r²SCAN": 2.38}}], "lowest_route_in_any_direction": {"hops_in_a_repeat": 1, "repeat_A": 2.7, "highest_hop": 1, "migration_barrier_eV": {"r²SCAN": 2.38, "PBEsol": 2.45, "RPBE": 2.19}}}, {"defect": "the Ru interstitial", "searched": {"PET-MAD": {"starts": 44, "forms": 4, "paths": 375}, "r²SCAN": {"forms": 3, "paths": 1, "further_tops_looked_at": 5}}, "forms": [{"form": "A", "Ru_atom_farthest_off_a_site": {"neighbours_A": {"Ru": [2.11, 2.21, 2.33, 2.38, 2.56, 2.64, 2.7, 2.8]}, "next_atom_beyond_those_A": 3.2, "Voronoi_volume_A3": 12.1, "from_the_nearest_Ru_site_A": 1.08, "Bader_charge_e": -0.03}, "host_atoms_well_off_their_sites": 2, "over_the_lowest_form_eV": {"r²SCAN": 0.0}}, {"form": "C", "Ru_atom_farthest_off_a_site": {"neighbours_A": {"Ru": [2.13, 2.13, 2.13]}, "next_atom_beyond_those_A": 2.67, "Voronoi_volume_A3": 11.5, "from_the_nearest_Ru_site_A": 1.56, "Bader_charge_e": 0.01}, "host_atoms_well_off_their_sites": 1, "over_the_lowest_form_eV": {"r²SCAN": 0.62}}], "formation_energy_eV": {"r²SCAN": 8.69, "PBEsol": 9.16, "RPBE": 8.13}, "main_hops": [{"hop": 1, "between_forms": ["A", "A"], "atoms_that_move_A": [["Ru", 0.69]], "Ru_at_the_top": {"neighbours_A": {"Ru": [2.11, 2.21, 2.33, 2.38, 2.56, 2.64, 2.7, 2.8]}, "next_atom_beyond_those_A": 3.2, "Voronoi_volume_A3": 12.1, "Bader_charge_e": -0.03}, "top": "Its higher end, as no barrier was found between the two.", "top_over_its_two_ends_eV": {"r²SCAN": [0.0, 0.0]}, "top_over_the_lowest_form_eV": {"r²SCAN": 0.0}}], "lowest_route_in_any_direction": {"hops_in_a_repeat": 6, "repeat_A": 12.79, "highest_hop": 1, "migration_barrier_eV": {"r²SCAN": 0.0, "PBEsol": 0.0, "RPBE": 0.0}}}], "at_the_boundary": [{"defect": "the Ru vacancy", "searched": {"PET-MAD": {"starts": 20, "forms": 5, "paths": 24}, "r²SCAN": {"forms": 5, "paths": 3, "further_tops_looked_at": 2}}, "forms": [{"form": "A", "emptiest_Ru_site_before_it_was_emptied": {"height_A": 1.25, "neighbours_A": {"Ru": [2.5, 2.61, 2.63, 2.65, 2.65, 2.67, 2.67, 2.67, 2.68, 2.75, 2.76]}, "next_atom_beyond_those_A": 3.64, "Voronoi_volume_A3": 13.8}, "nearest_atom_to_that_site_now_A": 2.36, "over_the_lowest_form_eV": {"r²SCAN": 0.0}}, {"form": "B", "emptiest_Ru_site_before_it_was_emptied": {"height_A": 3.51, "neighbours_A": {"Ru": [2.63, 2.63, 2.63, 2.64, 2.64, 2.65, 2.67, 2.69, 2.7, 2.71, 2.71, 2.73]}, "next_atom_beyond_those_A": 3.76, "Voronoi_volume_A3": 13.4}, "nearest_atom_to_that_site_now_A": 2.54, "over_the_lowest_form_eV": {"r²SCAN": 0.18}}, {"form": "C", "emptiest_Ru_site_before_it_was_emptied": {"height_A": 0.0, "neighbours_A": {"Ru": [2.65, 2.65, 2.67, 2.67, 2.69, 2.69, 2.73, 2.73, 2.75, 2.75, 2.76, 2.76]}, "next_atom_beyond_those_A": 3.81, "Voronoi_volume_A3": 14.2}, "nearest_atom_to_that_site_now_A": 2.59, "over_the_lowest_form_eV": {"r²SCAN": 0.31}}, {"form": "D", "emptiest_Ru_site_before_it_was_emptied": {"height_A": 2.32, "neighbours_A": {"Ru": [2.61, 2.65, 2.65, 2.65, 2.66, 2.67, 2.68, 2.69, 2.71, 2.72, 2.73, 2.73]}, "next_atom_beyond_those_A": 3.73, "Voronoi_volume_A3": 13.6}, "nearest_atom_to_that_site_now_A": 2.56, "over_the_lowest_form_eV": {"r²SCAN": 0.38}}, {"form": "E", "emptiest_Ru_site_before_it_was_emptied": {"height_A": 4.62, "neighbours_A": {"Ru": [2.63, 2.64, 2.64, 2.64, 2.64, 2.66, 2.69, 2.7, 2.7, 2.72, 2.72, 2.72]}, "next_atom_beyond_those_A": 3.73, "Voronoi_volume_A3": 13.5}, "nearest_atom_to_that_site_now_A": 2.59, "over_the_lowest_form_eV": {"r²SCAN": 0.41}}], "formation_energy_eV": {"r²SCAN": 2.33, "PBEsol": 2.52, "RPBE": 2.18}, "main_hops": [{"hop": 1, "between_forms": ["A", "A"], "atoms_that_move_A": [["Ru", 2.53]], "Ru_at_the_top": {"height_A": 1.01, "neighbours_A": {"Ru": [2.43, 2.52, 2.54, 2.55, 2.55, 2.73, 2.78]}, "next_atom_beyond_those_A": 3.18, "Voronoi_volume_A3": 16.7, "Bader_charge_e": 0.08}, "top_over_its_two_ends_eV": {"r²SCAN": [1.08, 1.08]}, "top_over_the_lowest_form_eV": {"r²SCAN": 1.08}}, {"hop": 2, "between_forms": ["A", "C"], "atoms_that_move_A": [["Ru", 2.74]], "Ru_at_the_top": {"height_A": 0.68, "neighbours_A": {"Ru": [2.34, 2.45, 2.48]}, "next_atom_beyond_those_A": 2.79, "Voronoi_volume_A3": 17.6, "Bader_charge_e": 0.11}, "top_over_its_two_ends_eV": {"r²SCAN": [1.8, 1.49]}, "top_over_the_lowest_form_eV": {"r²SCAN": 1.8}}, {"hop": 3, "between_forms": ["C", "C"], "atoms_that_move_A": [["Ru", 2.57]], "Ru_at_the_top": {"height_A": 0.0, "neighbours_A": {"Ru": [2.49, 2.49, 2.65, 2.65, 2.66, 2.67, 2.75, 2.76]}, "next_atom_beyond_those_A": 3.52, "Voronoi_volume_A3": 17.5, "Bader_charge_e": 0.07, "moment_muB": 0.61}, "top_over_its_two_ends_eV": {"r²SCAN": [1.52, 1.52]}, "top_over_the_lowest_form_eV": {"r²SCAN": 1.83}}], "lowest_route_along_[1-100]": {"hops_in_a_repeat": 4, "repeat_A": {"[1-100]": 4.68, "[11-2-3]": 0.0}, "highest_hop": 3, "migration_barrier_eV": {"r²SCAN": 1.83, "PBEsol": 1.94, "RPBE": 1.71}}, "lowest_route_along_[11-2-3]": {"hops_in_a_repeat": 2, "repeat_A": {"[1-100]": 0.0, "[11-2-3]": 5.05}, "highest_hop": 1, "migration_barrier_eV": {"r²SCAN": 1.08, "PBEsol": 1.11, "RPBE": 0.99}}}, {"defect": "the Ru interstitial", "searched": {"PET-MAD": {"starts": 70, "forms": 7, "paths": 47}, "r²SCAN": {"forms": 4, "paths": 3, "further_tops_looked_at": 1}}, "forms": [{"form": "A", "Ru_atom_farthest_off_a_site": {"height_A": 0.0, "neighbours_A": {"Ru": [2.22, 2.34, 2.34, 2.37, 2.57, 2.57, 2.63, 2.63]}, "next_atom_beyond_those_A": 3.29, "Voronoi_volume_A3": 12.4, "from_the_nearest_Ru_site_A": 1.36, "Bader_charge_e": -0.02}, "host_atoms_well_off_their_sites": 2, "over_the_lowest_form_eV": {"r²SCAN": 0.0}}, {"form": "B", "Ru_atom_farthest_off_a_site": {"height_A": 0.71, "neighbours_A": {"Ru": [2.24, 2.25, 2.46, 2.48, 2.54, 2.56, 2.62, 2.66, 2.87]}, "next_atom_beyond_those_A": 3.41, "Voronoi_volume_A3": 12.5, "from_the_nearest_Ru_site_A": 1.32, "Bader_charge_e": -0.03}, "host_atoms_well_off_their_sites": 2, "over_the_lowest_form_eV": {"r²SCAN": 1.5}}, {"form": "C", "Ru_atom_farthest_off_a_site": {"height_A": 1.06, "neighbours_A": {"Ru": [2.12, 2.28, 2.32, 2.44, 2.49, 2.64]}, "next_atom_beyond_those_A": 2.83, "Voronoi_volume_A3": 12.4, "from_the_nearest_Ru_site_A": 1.07, "Bader_charge_e": -0.02}, "host_atoms_well_off_their_sites": 2, "over_the_lowest_form_eV": {"r²SCAN": 3.01}}, {"form": "D", "Ru_atom_farthest_off_a_site": {"height_A": 4.51, "neighbours_A": {"Ru": [2.18, 2.19, 2.2]}, "next_atom_beyond_those_A": 2.45, "Voronoi_volume_A3": 12.3, "from_the_nearest_Ru_site_A": 1.49, "Bader_charge_e": 0.01}, "host_atoms_well_off_their_sites": 1, "over_the_lowest_form_eV": {"r²SCAN": 3.8}}], "formation_energy_eV": {"r²SCAN": 4.47, "PBEsol": 4.7, "RPBE": 4.15}, "main_hops": [{"hop": 1, "between_forms": ["A", "A"], "atoms_that_move_A": [["Ru", 1.13], ["Ru", 1.02], ["Ru", 0.81]], "Ru_at_the_top": {"height_A": 0.01, "neighbours_A": {"Ru": [2.22, 2.26, 2.47, 2.48, 2.53, 2.54, 2.58, 2.58]}, "next_atom_beyond_those_A": 3.11, "Voronoi_volume_A3": 12.2, "Bader_charge_e": -0.06}, "top_over_its_two_ends_eV": {"r²SCAN": [0.36, 0.36]}, "top_over_the_lowest_form_eV": {"r²SCAN": 0.36}}, {"hop": 2, "between_forms": ["A", "B"], "atoms_that_move_A": [["Ru", 1.26], ["Ru", 1.11], ["Ru", 0.8]], "Ru_at_the_top": {"height_A": 0.52, "neighbours_A": {"Ru": [2.19, 2.26, 2.41, 2.43, 2.48, 2.53, 2.58, 2.74]}, "next_atom_beyond_those_A": 3.12, "Voronoi_volume_A3": 12.2, "Bader_charge_e": -0.03}, "top_over_its_two_ends_eV": {"r²SCAN": [1.63, 0.13]}, "top_over_the_lowest_form_eV": {"r²SCAN": 1.63}}, {"hop": 3, "between_forms": ["A", "B"], "atoms_that_move_A": [["Ru", 1.52], ["Ru", 1.29], ["Ru", 0.87]], "Ru_at_the_top": {"height_A": 0.86, "neighbours_A": {"Ru": [2.26, 2.28, 2.33, 2.52, 2.56, 2.65, 2.67, 2.71, 2.76]}, "next_atom_beyond_those_A": 3.09, "Voronoi_volume_A3": 12.5, "Bader_charge_e": -0.02}, "top_over_its_two_ends_eV": {"r²SCAN": [1.88, 0.38]}, "top_over_the_lowest_form_eV": {"r²SCAN": 1.88}}], "lowest_route_along_[1-100]": {"hops_in_a_repeat": 3, "repeat_A": {"[1-100]": 4.68, "[11-2-3]": 5.05}, "highest_hop": 3, "migration_barrier_eV": {"r²SCAN": 1.88, "PBEsol": 1.92, "RPBE": 1.73}}, "lowest_route_along_[11-2-3]": {"hops_in_a_repeat": 2, "repeat_A": {"[1-100]": 0.0, "[11-2-3]": 5.05}, "highest_hop": 1, "migration_barrier_eV": {"r²SCAN": 0.36, "PBEsol": 0.35, "RPBE": 0.34}}}], "result": {"in the perfect crystal": {"carried_in_r²SCAN_by": "the Ru vacancy", "activation_energy_eV": {"r²SCAN": 5.27, "PBEsol": 5.57, "RPBE": 4.91}}, "along [1-100]": {"carried_in_r²SCAN_by": "the Ru vacancy", "activation_energy_eV": {"r²SCAN": 4.16, "PBEsol": 4.46, "RPBE": 3.89}}, "along [11-2-3]": {"carried_in_r²SCAN_by": "the Ru vacancy", "activation_energy_eV": {"r²SCAN": 3.41, "PBEsol": 3.64, "RPBE": 3.18}}, "easiest_direction_less_the_perfect_crystal_eV": {"r²SCAN": -1.86, "PBEsol": -1.93, "RPBE": -1.73}, "agreement": "The methods agree on the sign. In r²SCAN, PBEsol and RPBE the activation energy is lower along the boundary. They span 0.20 eV, or 10% of the largest.", "log10_rates": {"about": "The common logarithm of (kT/h) exp(−E/kT), per second, with that activation energy as E. The prefactor is assumed, and entropies and correlation are left out, so it may be off by a few powers of ten.", "at_100_C": {"easiest direction": {"r²SCAN": -33.2, "PBEsol": -36.3, "RPBE": -30.1, "spread": 6.2}, "perfect crystal": {"r²SCAN": -58.3, "PBEsol": -62.3, "RPBE": -53.4, "spread": 8.9}}, "at_400_C": {"easiest direction": {"r²SCAN": -12.4, "PBEsol": -14.1, "RPBE": -10.7, "spread": 3.4}, "perfect crystal": {"r²SCAN": -26.3, "PBEsol": -28.6, "RPBE": -23.6, "spread": 5.0}}}}, "structures": {"of": "the Ru vacancy, at the boundary, relaxed in r²SCAN", "cell_A": [[9.3673, 5.0477, 0.0], [0.0, 10.0955, 0.0], [0.0, 0.0, 25.3809]], "boundary_at_z_A": 12.69, "symbols": "Ru Ru Ru Ru Ru Ru Ru Ru Ru Ru Ru Ru Ru Ru Ru Ru Ru Ru Ru Ru Ru Ru Ru Ru Ru Ru Ru Ru Ru Ru Ru Ru Ru Ru Ru Ru Ru Ru Ru Ru Ru Ru Ru Ru Ru Ru Ru Ru Ru Ru Ru Ru Ru Ru Ru Ru Ru Ru Ru Ru Ru Ru Ru Ru Ru Ru Ru Ru Ru Ru Ru Ru Ru Ru Ru Ru Ru Ru Ru Ru Ru Ru Ru Ru Ru Ru Ru Ru Ru Ru Ru Ru Ru Ru Ru Ru Ru Ru Ru Ru Ru Ru Ru Ru Ru Ru Ru Ru Ru Ru Ru Ru Ru Ru Ru Ru Ru Ru Ru Ru Ru Ru Ru Ru Ru Ru Ru Ru Ru Ru Ru Ru Ru Ru Ru Ru Ru Ru Ru Ru Ru Ru Ru Ru Ru Ru Ru Ru Ru Ru Ru Ru Ru Ru Ru Ru Ru Ru Ru Ru Ru Ru Ru Ru Ru Ru Ru Ru Ru Ru Ru Ru Ru Ru Ru", "lowest_form_A": [[0.76, 2.33, 0.0], [1.58, 4.86, 0.0], [3.11, 3.06, 1.25], [3.92, 0.54, 1.25], [3.11, 3.06, 24.13], [3.92, 0.54, 24.13], [0.76, 7.38, 0.0], [1.58, 9.9, 0.0], [3.11, 8.11, 1.25], [3.92, 5.59, 1.25], [3.11, 8.11, 24.13], [3.92, 5.59, 24.13], [5.45, 7.38, 0.0], [6.26, 9.9, 0.0], [7.79, 8.11, 1.25], [8.6, 5.59, 1.25], [7.79, 8.11, 24.13], [8.6, 5.59, 24.13], [5.45, 12.43, 0.0], [6.26, 14.95, 0.0], [7.79, 13.16, 1.25], [8.6, 10.64, 1.25], [7.79, 13.16, 24.13], [8.6, 10.64, 24.13], [1.58, 1.25, 2.33], [0.76, 3.77, 2.33], [3.91, 1.97, 3.51], [3.12, 4.5, 3.51], [1.56, 2.69, 4.63], [0.79, 0.17, 4.63], [3.91, 3.43, 5.79], [3.12, 0.91, 5.79], [0.78, 1.62, 6.91], [1.56, 4.14, 6.92], [3.12, 2.35, 8.08], [3.9, 4.87, 8.08], [0.81, 3.07, 9.24], [1.58, 0.56, 9.19], [3.91, 1.28, 10.36], [3.08, 3.8, 10.38], [0.79, 4.47, 11.43], [3.92, 2.7, 12.69], [3.1, 0.21, 12.67], [1.54, 1.98, 13.8], [0.76, 4.51, 13.93], [3.09, 3.78, 14.98], [3.92, 1.27, 15.01], [0.78, 3.06, 16.14], [1.57, 0.56, 16.15], [3.12, 2.36, 17.3], [3.9, 4.88, 17.3], [0.78, 1.62, 18.46], [1.56, 4.14, 18.46], [3.9, 3.43, 19.59], [3.12, 0.91, 19.59], [1.56, 2.69, 20.75], [0.78, 0.17, 20.75], [3.91, 1.97, 21.87], [3.12, 4.5, 21.87], [0.76, 3.77, 23.05], [1.58, 1.25, 23.05], [1.58, 6.3, 2.33], [0.76, 8.82, 2.33], [3.91, 7.02, 3.51], [3.12, 9.54, 3.51], [1.56, 7.74, 4.63], [0.78, 5.22, 4.63], [3.91, 8.48, 5.79], [3.12, 5.94, 5.8], [0.78, 6.67, 6.92], [1.56, 9.2, 6.94], [3.13, 7.4, 8.07], [3.91, 9.93, 8.07], [0.78, 8.14, 9.2], [1.57, 5.6, 9.2], [3.92, 6.31, 10.36], [3.11, 8.85, 10.38], [1.57, 7.04, 11.44], [0.82, 9.62, 11.48], [3.92, 7.76, 12.69], [3.1, 5.24, 12.67], [1.57, 7.03, 13.94], [0.76, 9.55, 13.94], [3.11, 8.84, 15.01], [3.92, 6.31, 15.01], [0.78, 8.12, 16.19], [1.56, 5.6, 16.18], [3.12, 7.4, 17.3], [3.9, 9.93, 17.31], [0.78, 6.66, 18.46], [1.56, 9.2, 18.46], [3.9, 8.48, 19.59], [3.12, 5.95, 19.59], [1.56, 7.74, 20.75], [0.78, 5.22, 20.75], [3.91, 7.02, 21.87], [3.12, 9.54, 21.87], [0.76, 8.82, 23.05], [1.58, 6.3, 23.05], [6.26, 6.3, 2.33], [5.45, 8.82, 2.33], [8.59, 7.02, 3.51], [7.8, 9.54, 3.51], [6.24, 7.74, 4.63], [5.46, 5.22, 4.63], [8.59, 8.48, 5.79], [7.81, 5.95, 5.79], [5.47, 6.66, 6.92], [6.25, 9.19, 6.92], [7.81, 7.4, 8.06], [8.6, 9.92, 8.07], [5.46, 8.12, 9.19], [6.28, 5.6, 9.21], [8.6, 6.31, 10.36], [7.8, 8.83, 10.38], [6.26, 7.04, 11.45], [5.45, 9.56, 11.44], [8.61, 7.75, 12.7], [7.79, 5.24, 12.68], [6.26, 7.04, 13.93], [5.44, 9.56, 13.93], [7.78, 8.85, 15.01], [8.59, 6.32, 15.01], [5.45, 8.12, 16.19], [6.25, 5.6, 16.19], [7.8, 7.4, 17.31], [8.59, 9.91, 17.3], [5.46, 6.66, 18.47], [6.24, 9.19, 18.47], [8.59, 8.48, 19.59], [7.8, 5.95, 19.59], [6.24, 7.74, 20.75], [5.46, 5.21, 20.75], [8.59, 7.02, 21.87], [7.8, 9.54, 21.87], [5.44, 8.82, 23.05], [6.26, 6.3, 23.05], [6.26, 11.34, 2.33], [5.45, 13.87, 2.33], [8.59, 12.07, 3.51], [7.8, 14.59, 3.51], [6.25, 12.79, 4.63], [5.47, 10.27, 4.63], [8.59, 13.53, 5.79], [7.81, 11.0, 5.79], [5.47, 11.72, 6.91], [6.25, 14.23, 6.91], [7.81, 12.44, 8.08], [8.59, 14.97, 8.07], [5.48, 13.18, 9.2], [6.23, 10.65, 9.21], [8.62, 11.35, 10.39], [7.8, 13.88, 10.36], [6.27, 12.08, 11.44], [5.46, 14.61, 11.45], [8.61, 12.82, 12.68], [7.78, 10.29, 12.7], [6.25, 12.08, 13.94], [5.45, 14.6, 13.93], [7.78, 13.89, 15.01], [8.6, 11.37, 15.01], [5.45, 13.17, 16.19], [6.24, 10.65, 16.19], [7.8, 12.45, 17.31], [8.58, 14.98, 17.31], [5.46, 11.71, 18.47], [6.24, 14.24, 18.47], [8.59, 13.52, 19.59], [7.8, 11.0, 19.59], [6.24, 12.79, 20.75], [5.46, 10.26, 20.75], [8.59, 12.07, 21.87], [7.8, 14.59, 21.87], [5.45, 13.87, 23.05], [6.26, 11.35, 23.06]], "top_of_the_easiest_route_A": [[0.76, 2.33, 0.0], [1.58, 4.86, 0.0], [3.11, 3.06, 1.25], [3.92, 0.54, 1.25], [3.11, 3.06, 24.13], [3.92, 0.54, 24.13], [0.76, 7.38, 0.0], [1.58, 9.9, 0.0], [3.11, 8.11, 1.25], [3.92, 5.59, 1.25], [3.11, 8.11, 24.13], [3.92, 5.59, 24.13], [5.45, 7.38, 0.0], [6.26, 9.9, 0.0], [7.79, 8.11, 1.25], [8.6, 5.59, 1.25], [7.79, 8.11, 24.13], [8.6, 5.59, 24.13], [5.45, 12.43, 0.0], [6.26, 14.95, 0.0], [7.79, 13.16, 1.25], [8.6, 10.64, 1.25], [7.79, 13.16, 24.13], [8.6, 10.64, 24.13], [1.58, 1.25, 2.33], [0.76, 3.78, 2.33], [3.9, 1.98, 3.51], [3.11, 4.5, 3.51], [1.55, 2.7, 4.63], [0.77, 0.18, 4.63], [3.89, 3.43, 5.8], [3.1, 0.92, 5.79], [0.76, 1.63, 6.91], [1.54, 4.15, 6.93], [3.1, 2.35, 8.09], [3.88, 4.87, 8.08], [0.78, 3.08, 9.25], [1.55, 0.57, 9.19], [3.86, 1.28, 10.39], [3.07, 3.81, 10.39], [0.77, 4.52, 11.43], [3.96, 2.72, 12.71], [3.22, 0.18, 12.76], [1.64, 1.96, 13.86], [0.79, 4.5, 13.94], [3.14, 3.79, 15.0], [3.97, 1.27, 15.03], [0.81, 3.05, 16.16], [1.59, 0.54, 16.14], [3.14, 2.34, 17.3], [3.93, 4.87, 17.31], [0.81, 1.61, 18.46], [1.58, 4.13, 18.46], [3.92, 3.42, 19.59], [3.14, 0.9, 19.59], [1.58, 2.68, 20.75], [0.8, 0.16, 20.75], [3.92, 1.97, 21.87], [3.13, 4.49, 21.87], [0.77, 3.77, 23.05], [1.58, 1.25, 23.05], [1.58, 6.3, 2.33], [0.76, 8.82, 2.33], [3.9, 7.02, 3.51], [3.11, 9.55, 3.51], [1.54, 7.75, 4.64], [0.77, 5.22, 4.63], [3.89, 8.49, 5.79], [3.1, 5.95, 5.8], [0.76, 6.68, 6.95], [1.55, 9.2, 6.92], [3.1, 7.42, 8.08], [3.87, 9.94, 8.07], [0.75, 8.14, 9.19], [1.56, 5.61, 9.21], [3.89, 6.32, 10.37], [3.08, 8.85, 10.4], [1.5, 7.08, 11.49], [1.0, 10.89, 11.68], [3.94, 7.76, 12.71], [3.11, 5.24, 12.68], [1.6, 7.02, 13.95], [0.84, 9.53, 13.8], [3.15, 8.82, 15.03], [3.95, 6.31, 15.02], [0.8, 8.11, 16.2], [1.59, 5.58, 16.19], [3.15, 7.39, 17.31], [3.93, 9.92, 17.32], [0.8, 6.66, 18.46], [1.59, 9.18, 18.46], [3.92, 8.47, 19.59], [3.14, 5.94, 19.59], [1.58, 7.73, 20.75], [0.79, 5.21, 20.75], [3.92, 7.02, 21.88], [3.13, 9.54, 21.87], [0.77, 8.82, 23.05], [1.58, 6.3, 23.05], [6.26, 6.3, 2.33], [5.44, 8.82, 2.33], [8.58, 7.02, 3.5], [7.79, 9.55, 3.51], [6.23, 7.75, 4.63], [5.45, 5.22, 4.63], [8.57, 8.49, 5.78], [7.79, 5.96, 5.78], [5.44, 6.67, 6.91], [6.22, 9.2, 6.92], [7.77, 7.42, 8.03], [8.57, 9.93, 8.07], [5.41, 8.14, 9.21], [6.22, 5.61, 9.19], [8.48, 6.38, 10.25], [7.78, 8.87, 10.36], [6.24, 7.05, 11.44], [5.44, 9.57, 11.45], [8.64, 7.71, 12.66], [7.84, 5.23, 12.65], [6.3, 7.01, 13.92], [5.5, 9.54, 13.95], [7.83, 8.82, 15.0], [8.64, 6.3, 14.99], [5.49, 8.1, 16.19], [6.29, 5.58, 16.19], [7.84, 7.39, 17.3], [8.62, 9.92, 17.31], [5.49, 6.66, 18.47], [6.27, 9.18, 18.47], [8.61, 8.47, 19.59], [7.83, 5.95, 19.59], [6.26, 7.73, 20.76], [5.48, 5.21, 20.75], [8.6, 7.02, 21.87], [7.81, 9.54, 21.87], [5.45, 8.82, 23.05], [6.27, 6.3, 23.05], [6.26, 11.35, 2.32], [5.44, 13.87, 2.33], [8.58, 12.07, 3.51], [7.79, 14.59, 3.5], [6.23, 12.79, 4.63], [5.45, 10.27, 4.63], [8.57, 13.54, 5.78], [7.79, 11.01, 5.79], [5.44, 11.72, 6.92], [6.23, 14.24, 6.91], [7.78, 12.44, 8.07], [8.56, 14.97, 8.07], [5.46, 13.18, 9.22], [6.2, 10.66, 9.21], [8.61, 11.37, 10.38], [7.79, 13.9, 10.35], [6.26, 12.08, 11.45], [5.46, 14.62, 11.44], [8.61, 12.8, 12.67], [7.8, 10.28, 12.69], [6.29, 12.08, 13.94], [5.48, 14.59, 13.93], [7.83, 13.88, 15.0], [8.63, 11.35, 15.02], [5.5, 13.16, 16.19], [6.29, 10.63, 16.2], [7.83, 12.44, 17.31], [8.62, 14.96, 17.3], [5.48, 11.71, 18.47], [6.27, 14.23, 18.47], [8.61, 13.52, 19.59], [7.82, 10.99, 19.59], [6.26, 12.78, 20.75], [5.48, 10.26, 20.75], [8.6, 12.06, 21.87], [7.81, 14.59, 21.87], [5.45, 13.87, 23.05], [6.27, 11.34, 23.05]]}, "run_times": ["search for forms and paths on the learned potential PET-MAD, 2 runs (175 to 177 atoms): 445 to 2,583 s each on 16 vCPUs (AMD EPYC).", "r²SCAN relaxations of forms, paths and saddles in the DFT code, 15 runs (175 to 177 atoms): 106 to 18,015 s each on 16 vCPUs (AMD EPYC, Intel Xeon, Intel Xeon Platinum 8488C).", "search for forms and paths on the learned potential PET-MAD, 12 runs (95 to 177 atoms): 2 to 2,826 s each on 8 vCPUs (AMD EPYC, Intel Xeon).", "r²SCAN single point, with a search for lower electronic states, in the DFT code, 9 runs (175 to 176 atoms): 60 to 75 s each on one H200.", "PBEsol stresses of the perfect crystal, for its lattice, in the DFT code (2 atoms): 13 s on 16 vCPUs (AMD EPYC).", "PBEsol single point, with a search for lower electronic states, in the DFT code, 5 runs (175 to 176 atoms): 25 to 31 s each on one H200.", "RPBE stresses of the perfect crystal, for its lattice, in the DFT code (2 atoms): 13 s on 16 vCPUs (AMD EPYC).", "RPBE single point, with a search for lower electronic states, in the DFT code, 4 runs (175 atoms): 25 to 30 s each on one H200.", "r²SCAN single point, with a search for lower electronic states, in the DFT code, 7 runs (177 atoms): 1,487 to 4,760 s each on 16 vCPUs (AMD EPYC, Intel Xeon).", "PBEsol single point, with a search for lower electronic states, in the DFT code, 3 runs (177 atoms): 593 to 762 s each on 16 vCPUs (AMD EPYC, Intel Xeon).", "RPBE single point, with a search for lower electronic states, in the DFT code, 3 runs (177 atoms): 611 to 741 s each on 16 vCPUs (AMD EPYC, AMD EPYC 9R45).", "RPBE single point, with a search for lower electronic states, in the DFT code (176 atoms): 27 s on one H100.", "r²SCAN relaxations of forms, paths and saddles in the DFT code, 7 runs (95 to 97 atoms): 87 to 1,245 s each on 8 vCPUs (AMD EPYC).", "r²SCAN single point, with a search for lower electronic states, in the DFT code, 6 runs (95 to 97 atoms): 548 to 732 s each on 8 vCPUs (AMD EPYC).", "PBEsol single point, with a search for lower electronic states, in the DFT code, 4 runs (95 to 97 atoms): 238 to 396 s each on 8 vCPUs (AMD EPYC).", "RPBE single point, with a search for lower electronic states, in the DFT code, 4 runs (95 to 97 atoms): 251 to 418 s each on 8 vCPUs (AMD EPYC)."]}